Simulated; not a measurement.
{"series": "Local modes of Al_C–B_C in diamond, by charge", "what_changes": "the charge", "about": "These values are gathered from the members' own records, and the series may have further members that aren't given here. A pair of members is compared in the methods that have both. The methods disagree on it if two put it in opposite orders, each by more than any stated margin, and it's otherwise too close to tell if one is within that margin. Signs are counted likewise. A percentage is null where the mean size is within the margin. Agreement between methods doesn't show that they're right.", "quantities": [{"quantity": "the harmonic wavenumber of the highest local vibrational mode of the defect's light atoms and their neighbours, in cm⁻¹", "methods_and_checks": ["Plane-wave PAW DFT in VASP, by finite displacements, in cells of 64 to 224 sites. Each method relaxes the defect itself, on one fixed lattice. A mode counts as local only outside the host's phonon bands, so a defect with none may still vibrate faster than one whose mode lies in a gap between them. Another method's value is for the mode that is highest in r²SCAN, though it may not be that method's own highest. It's r²SCAN's value times their ratio, which may be from a smaller cell or fewer k-points. A small v is a vacancy. For modes of heavier atoms, r²SCAN passed a check against 45 measured lines in semiconductors, with none in an oxide. It found no mode for one. Its harmonic values of the rest were 2.0% off on average and 9% at worst, and its changes between defects in one host were 8% off, with the right sign in 269 of the 270 that were over 3%. HSE06 was about 2% off, and PBEsol and RPBE 3 to 4% too low."], "members": [{"member": "-1", "note": "In r²SCAN no such mode was found."}, {"member": "0", "note": "In r²SCAN it lies 2% above the host's phonon bands. The light atom with the largest share is B (27%), which is nearest to C at 1.52 Å and C at 1.52 Å.", "r²SCAN": 1376.0, "HSE06": 1392.0, "PBEsol": 1358.0, "RPBE": 1367.0}, {"member": "+1", "note": "In r²SCAN it lies 2% above the host's phonon bands. The light atom with the largest share is B (28%), which is nearest to C at 1.52 Å and C at 1.52 Å.", "r²SCAN": 1374.0, "HSE06": 1390.0, "PBEsol": 1354.0, "RPBE": 1363.0}], "agreement": {"margin": 10.0, "all methods": {"on_each_member's_sign": {"agree": 2, "disagree": 0}, "on_each_pair's_order": {"agree": 0, "disagree": 0, "too_close_to_tell": 1}}, "HSE06 against r²SCAN": {"on_each_member's_sign": {"agree": 2, "disagree": 0}, "on_each_pair's_order": {"agree": 0, "disagree": 0, "too_close_to_tell": 1}, "mean_difference": 16.0, "mean_absolute_difference_as_percent_of_the_mean_size": 1.2, "mean_absolute_difference_in_changes_between_members_as_percent_of_their_mean_size": null}, "PBEsol against r²SCAN": {"on_each_member's_sign": {"agree": 2, "disagree": 0}, "on_each_pair's_order": {"agree": 0, "disagree": 0, "too_close_to_tell": 1}, "mean_difference": -19.0, "mean_absolute_difference_as_percent_of_the_mean_size": 1.4, "mean_absolute_difference_in_changes_between_members_as_percent_of_their_mean_size": null}, "RPBE against r²SCAN": {"on_each_member's_sign": {"agree": 2, "disagree": 0}, "on_each_pair's_order": {"agree": 0, "disagree": 0, "too_close_to_tell": 1}, "mean_difference": -10.0, "mean_absolute_difference_as_percent_of_the_mean_size": 0.7, "mean_absolute_difference_in_changes_between_members_as_percent_of_their_mean_size": null}}}]}